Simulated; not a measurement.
{"property": "how strain changes a point defect's energies", "host": "silicon", "formula": "Si", "defect": "S on a site of Si paired with Se on a site of Si", "symbol": "S_Si–Se_Si", "method": "Plane-wave PAW DFT, in a supercell of 256 sites with one k-point away from Γ, Gaussian smearing of 0.01 eV and no symmetry, at 0 K and without vibrations, dispersion or spin–orbit coupling. Each charge starts from its own lowest site, structure and spin, which a search of many sites, rebonded shapes and random moves had found in r²SCAN and HSE06, without strain and with an older build. HSE06 relaxed the atoms to 0.005 eV/Å without strain, and to 0.01 at each strain of the series. DD-r²SCAN and r²SCAN each moved the atoms again, without strain. Each method has its own lattice and elastic constants, and its cutoff's middle is 390 eV in HSE06, 450 eV in DD-r²SCAN and 450 eV in r²SCAN. DD-r²SCAN is a dielectric-dependent global hybrid on r²SCAN, whose 8.5% of exact exchange is the inverse of r²SCAN's optical permittivity. G₀W₀ gives only the slope of the host's gap, on r²SCAN's orbitals and lattice and among 6×6×6 k-points, and warned that its gap or screening isn't converged. Each relaxed cell was searched for lower electronic states, with an open shell's net spin held. A strained one starts from the unstrained structure and magnetic order, so another form may come lower under strain. Dipoles come from the stress less the perfect supercell's, averaged over the defect's own symmetry. Charged formation energies have Kumagai and Oba's correction, with r²SCAN's static permittivity and its slope in the strain. Their dipoles take the band edge's own slope, in place of the program's estimated offset.", "known_error": "Against measurements, and as a share of their mean size, HSE06 missed the volumes of 12 dopants in Si, Ge, GaAs and diamond by 20% on average, the pressure shifts of 16 levels in Si, Ge, GaAs and InP by 19%, and the traceless dipoles of 6 defects in Si and diamond by 26%, with every clear sign right. Most of those levels' shifts are largely the band's own. No other host was checked, and so no oxide or nitride.", "definitions": "Strain and stress are positive in tension. The conventional cell's a lies along x and its b in the plane of x and y, and tensors are listed as xx, yy, zz, yz, xz and xy. The elastic dipole is minus the formation energy's slope in the strain, with the atoms' chemical potentials fixed. The relaxation volume is that energy's slope in the pressure, where 1 Å³ is 6.24 meV/GPa. It's the crystal's change of volume at a fixed number of sites. An atom's listed neighbours are only its nearest, and may leave out bonds that are over about a tenth longer. A charged defect's values depend on where its electrons go, and have the Fermi level tied to the valence band's top unless they name the conduction band. Where a strain splits either edge, dipoles and slopes take its mean, while the series takes the highest valence state and the lowest conduction one. Under biaxial strain the crystal is a film on the named plane with a free face, and under uniaxial stress a bar along the named direction with free sides, both by linear elasticity. Slopes are for the printed orientation under each equivalent plane or direction. The series takes at each sign the one that lowers the energy most, as if the defect could turn. Each charge is oriented and turned by itself, so the difference of two charges' printed slopes needn't be a level's.", "notes": [], "host_crystal": {"space_group": "Fd-3m", "a_b_c_Å": {"HSE06": [5.439, 5.439, 5.439], "DD-r²SCAN": [5.438, 5.438, 5.438], "r²SCAN": [5.444, 5.444, 5.444]}, "volume_per_atom_Å3": {"HSE06": 20.11, "DD-r²SCAN": 20.1, "r²SCAN": 20.17}, "bulk_modulus_GPa": {"HSE06": 98, "DD-r²SCAN": 99, "r²SCAN": 97}, "elastic_constants_in_HSE06_GPa": {"C11": 169, "C12": 63, "C44": 81}, "band_gap_eV": {"HSE06": 1.14, "DD-r²SCAN": 1.13, "r²SCAN": 0.77}, "gap_under_pressure_meV_per_GPa": {"HSE06": -17.8, "DD-r²SCAN": -17.0, "r²SCAN": -17.7, "G₀W₀": -15.4}, "dipole_to_add_per_unit_charge_for_the_conduction_band_in_HSE06_eV": [-1.7, -1.7, -1.7, 0.0, 0.0, 0.0]}, "states": [{"charge": 2, "net_spin_μB": 0, "structure_in_HSE06": {"point_group_within_0.04_Å": "3m", "in_words": "One Se has 3 Si at 2.40 Å, and lies 0.26 Å from a site of Si, which in the perfect crystal has 4 neighbours at a mean 2.35 Å. One S has 3 Si at 2.28 Å, and lies 0.52 Å from a site of Si, which in the perfect crystal has 4 neighbours at a mean 2.35 Å.", "nearest_atoms_Å": ["S -0.90 0.90 0.90", "Se 0.90 -0.90 -0.90", "Si 0.69 2.05 2.05", "Si -2.05 2.05 -0.69", "Si -2.05 -0.69 2.05", "Si -0.59 -2.23 -2.23", "Si 2.23 0.59 -2.23", "Si 2.23 -2.23 0.59"]}, "Bader_charges_and_volumes_in_HSE06": "Se -1.13 e and 30.0 Å³; S -1.39 e and 26.6 Å³", "elastic_dipole_eV": {"HSE06": [3.8, 3.8, 3.8, 6.0, -6.0, -6.0], "DD-r²SCAN": [3.9, 3.9, 3.9, 6.0, -6.0, -6.0], "r²SCAN": [4.0, 4.0, 4.0, 5.9, -5.9, -5.9]}, "relaxation_volume_Å3": {"HSE06": 6.2, "DD-r²SCAN": 6.3, "r²SCAN": 6.6}, "relaxation_volume_with_the_Fermi_level_at_the_conduction_band_Å3": {"HSE06": 0.5, "DD-r²SCAN": 0.8, "r²SCAN": 0.9}, "slopes_of_the_formation_energy": {"meV_per_%_of_biaxial_strain": {"(0 0 1), (0 1 0), (1 0 0)": {"HSE06": -48, "DD-r²SCAN": -49, "r²SCAN": -50}}, "meV_per_%_of_strain_under_uniaxial_stress": {"[1 1 0], [1 0 1], [0 1 -1]": {"HSE06": 41, "DD-r²SCAN": 41, "r²SCAN": 39}, "[1 -1 0], [1 0 -1], [0 1 1]": {"HSE06": -86, "DD-r²SCAN": -87, "r²SCAN": -86}}}}, {"charge": 1, "net_spin_μB": 1, "structure_in_HSE06": {"point_group_within_0.04_Å": "3m", "in_words": "One S has 3 Si at 2.29 Å, and lies 0.53 Å from a site of Si, which in the perfect crystal has 4 neighbours at a mean 2.35 Å. One Se has 3 Si at 2.41 Å, and lies 0.27 Å from a site of Si, which in the perfect crystal has 4 neighbours at a mean 2.35 Å.", "nearest_atoms_Å": ["S -0.91 -0.91 0.91", "Se 0.91 0.91 -0.91", "Si -2.05 -2.05 -0.72", "Si 0.72 -2.05 2.05", "Si -2.05 0.72 2.05", "Si 2.23 -0.61 -2.23", "Si -0.61 2.23 -2.23", "Si 2.23 2.23 0.61"]}, "Bader_charges_and_volumes_in_HSE06": "S -1.35 e and 26.5 Å³; Se -1.10 e and 29.9 Å³", "elastic_dipole_eV": {"HSE06": [2.9, 2.9, 2.9, -3.9, -3.9, 3.9], "DD-r²SCAN": [3.1, 3.1, 3.1, -3.9, -3.9, 3.9], "r²SCAN": [3.1, 3.1, 3.1, -3.9, -3.9, 3.9]}, "relaxation_volume_Å3": {"HSE06": 4.7, "DD-r²SCAN": 5.0, "r²SCAN": 5.1}, "relaxation_volume_with_the_Fermi_level_at_the_conduction_band_Å3": {"HSE06": 1.9, "DD-r²SCAN": 2.2, "r²SCAN": 2.3}, "slopes_of_the_formation_energy": {"meV_per_%_of_biaxial_strain": {"(0 0 1), (0 1 0), (1 0 0)": {"HSE06": -36, "DD-r²SCAN": -39, "r²SCAN": -39}}, "meV_per_%_of_strain_under_uniaxial_stress": {"[1 1 0], [1 0 -1], [0 1 -1]": {"HSE06": -59, "DD-r²SCAN": -60, "r²SCAN": -60}, "[1 -1 0], [0 1 1], [1 0 1]": {"HSE06": 25, "DD-r²SCAN": 24, "r²SCAN": 23}}}}, {"charge": 0, "net_spin_μB": 0, "structure_in_HSE06": {"point_group_within_0.04_Å": "3m", "in_words": "One S has 3 Si at 2.30 Å, and lies 0.51 Å from a site of Si, which in the perfect crystal has 4 neighbours at a mean 2.35 Å. One Se has 3 Si at 2.41 Å, and lies 0.29 Å from a site of Si, which in the perfect crystal has 4 neighbours at a mean 2.35 Å.", "nearest_atoms_Å": ["S -0.91 -0.91 0.91", "Se 0.91 0.91 -0.91", "Si -2.06 -2.06 -0.72", "Si 0.72 -2.06 2.06", "Si -2.06 0.72 2.06", "Si 2.21 -0.65 -2.21", "Si -0.65 2.21 -2.21", "Si 2.21 2.21 0.65"]}, "Bader_charges_and_volumes_in_HSE06": "S -1.33 e and 26.5 Å³; Se -1.07 e and 29.7 Å³", "elastic_dipole_eV": {"HSE06": [1.9, 1.9, 1.9, -2.0, -2.0, 2.0], "DD-r²SCAN": [2.1, 2.1, 2.1, -1.9, -1.9, 1.9], "r²SCAN": [2.1, 2.1, 2.1, -1.9, -1.9, 1.9]}, "relaxation_volume_Å3": {"HSE06": 3.0, "DD-r²SCAN": 3.3, "r²SCAN": 3.4}, "slopes_of_the_formation_energy": {"meV_per_%_of_biaxial_strain": {"(0 0 1), (0 1 0), (1 0 0)": {"HSE06": -23, "DD-r²SCAN": -26, "r²SCAN": -26}}, "meV_per_%_of_strain_under_uniaxial_stress": {"[1 1 0], [1 0 -1], [0 1 -1]": {"HSE06": -32, "DD-r²SCAN": -33, "r²SCAN": -33}, "[1 -1 0], [0 1 1], [1 0 1]": {"HSE06": 10, "DD-r²SCAN": 8, "r²SCAN": 8}}}}], "levels": [{"transition": "(+2/+1)", "above_the_valence_band_eV": {"HSE06": 0.77, "DD-r²SCAN": 0.68, "r²SCAN": 0.43}, "growth_of_its_distance_from_the_valence_band_meV_per_GPa": {"HSE06": -9, "DD-r²SCAN": -8, "r²SCAN": -9}, "growth_of_its_distance_from_the_conduction_band_meV_per_GPa": {"HSE06": -8, "DD-r²SCAN": -9, "r²SCAN": -9}}, {"transition": "(+1/0)", "above_the_valence_band_eV": {"HSE06": 1.02, "DD-r²SCAN": 0.95, "r²SCAN": 0.68}, "growth_of_its_distance_from_the_valence_band_meV_per_GPa": {"HSE06": -11, "DD-r²SCAN": -10, "r²SCAN": -11}, "growth_of_its_distance_from_the_conduction_band_meV_per_GPa": {"HSE06": -7, "DD-r²SCAN": -7, "r²SCAN": -7}}], "agreement_of_the_methods": "Each of the defect's volumes and slopes has 3 methods. Of the 18 that aren't close to zero, they agree on every sign, and their range is a median 6% of the largest size. They agree on the order of the charges' volumes.", "series_in_HSE06": {"hydrostatic_pressure": {"volume_change_%": [-1.5, 0.0, 1.5], "pressure_GPa": [1.52, 0.0, -1.42], "band_gap_eV": [1.109, 1.136, 1.162], "charge_+2": {"change_in_formation_energy_meV": [58, 0, -59], "the_same_at_the_conduction_band_meV": [4, 0, -7], "mean_distance_from_Se_to_its_3_nearest_Si_Å": [2.387, 2.399, 2.41], "mean_distance_from_S_to_its_3_nearest_Si_Å": [2.267, 2.279, 2.291]}, "charge_+1": {"change_in_formation_energy_meV": [43, 0, -46], "the_same_at_the_conduction_band_meV": [16, 0, -20], "mean_distance_from_S_to_its_3_nearest_Si_Å": [2.279, 2.292, 2.305], "mean_distance_from_Se_to_its_3_nearest_Si_Å": [2.394, 2.406, 2.418]}, "charge_0": {"change_in_formation_energy_meV": [26, 0, -30], "mean_distance_from_S_to_its_3_nearest_Si_Å": [2.288, 2.302, 2.315], "mean_distance_from_Se_to_its_3_nearest_Si_Å": [2.401, 2.414, 2.426]}, "(+2/+1)_above_the_valence_band_eV": [0.758, 0.773, 0.786], "(+1/0)_above_the_valence_band_eV": [1.003, 1.021, 1.037]}, "biaxial_strain_on_(0 0 1)_unless_another_is_named": {"strain_%": [-2.0, -1.0, 0.0, 1.0, 2.0], "stress_GPa": [-3.92, -1.9, 0.0, 1.8, 3.49], "volume_change_per_unit_strain": 1.26, "band_gap_eV": [0.89, 1.015, 1.136, 0.965, 0.799], "rise_of_the_valence_top_beyond_its_mean_slope_meV": [97, 46, 0, 86, 169], "what_spin–orbit_coupling_would_add_to_that_rise_meV": [0, 0, 0, -14, -16], "charge_+2": {"change_in_formation_energy_meV": [258, 133, 0, 115, 212], "the_same_at_the_conduction_band_meV": [-234, -109, 0, -227, -462], "mean_distance_from_Se_to_its_3_nearest_Si_Å": [2.381, 2.389, 2.399, 2.409, 2.419], "mean_distance_from_S_to_its_3_nearest_Si_Å": [2.26, 2.269, 2.279, 2.289, 2.3]}, "charge_+1": {"change_in_formation_energy_meV": [94, 62, 0, 26, 12], "the_same_at_the_conduction_band_meV": [-152, -59, 0, -145, -326], "mean_distance_from_S_to_its_3_nearest_Si_Å": [2.271, 2.282, 2.292, 2.303, 2.312], "mean_distance_from_Se_to_its_3_nearest_Si_Å": [2.387, 2.396, 2.406, 2.416, 2.425]}, "charge_0": {"change_in_formation_energy_meV": [-78, -12, 0, -64, -194], "mean_distance_from_S_to_its_3_nearest_Si_Å": [2.28, 2.29, 2.302, 2.312, 2.318], "mean_distance_from_Se_to_its_3_nearest_Si_Å": [2.392, 2.403, 2.414, 2.423, 2.43]}, "(+2/+1)_above_the_valence_band_eV": [0.609, 0.703, 0.773, 0.684, 0.573], "(+1/0)_above_the_valence_band_eV": [0.849, 0.946, 1.021, 0.931, 0.815], "notes": ["At +2%, (+1/0) lies in the conduction band, so the charge 0 isn't stable in the gap there, though the supercell holds it."]}, "uniaxial_stress_along_[1 1 0]_unless_another_is_named": {"strain_%": [-1.0, 0.0, 1.0], "stress_GPa": [-1.76, 0.0, 1.7], "volume_change_per_unit_strain": 0.59, "band_gap_eV": [1.027, 1.136, 1.048], "rise_of_the_valence_top_beyond_its_mean_slope_meV": [74, 0, 40], "what_spin–orbit_coupling_would_add_to_that_rise_meV": [-13, 0, -5], "charge_+2": {"direction": ["[1 1 0]", null, "[1 -1 0]"], "change_in_formation_energy_meV": [104, 0, -12], "the_same_at_the_conduction_band_meV": [-114, 0, -188], "mean_distance_from_Se_to_its_3_nearest_Si_Å": [2.392, 2.399, 2.401], "mean_distance_from_S_to_its_3_nearest_Si_Å": [2.272, 2.279, 2.282]}, "charge_+1": {"direction": ["[1 -1 0]", null, "[1 1 0]"], "change_in_formation_energy_meV": [36, 0, -25], "the_same_at_the_conduction_band_meV": [-73, 0, -113], "mean_distance_from_S_to_its_3_nearest_Si_Å": [2.285, 2.292, 2.295], "mean_distance_from_Se_to_its_3_nearest_Si_Å": [2.399, 2.406, 2.409]}, "charge_0": {"direction": ["[1 -1 0]", null, "[1 1 0]"], "change_in_formation_energy_meV": [-36, 0, -38], "mean_distance_from_S_to_its_3_nearest_Si_Å": [2.294, 2.302, 2.305], "mean_distance_from_Se_to_its_3_nearest_Si_Å": [2.406, 2.414, 2.417]}, "(+2/+1)_above_the_valence_band_eV": [0.705, 0.773, 0.76], "(+1/0)_above_the_valence_band_eV": [0.949, 1.021, 1.008]}}, "run_times": ["HSE06 relaxation and search for lower states of the perfect supercell, in the DFT code (256 atoms): 30 s on one H200.", "HSE06 relaxation and search for lower states, in the DFT code, 3 runs (256 atoms): 41 to 49 s each on one H100.", "HSE06 relaxations and searches for lower states under strain of the perfect supercell, in the DFT code, 2 runs (256 atoms): 59 to 105 s each on one H100.", "HSE06 relaxations and searches for lower states under strain of the perfect supercell, in the DFT code, 2 runs (256 atoms): 61 to 65 s each on one H200.", "HSE06 relaxations and searches for lower states under strain, in the DFT code, 3 runs (256 atoms): 286 to 319 s each on one H100.", "DD-r²SCAN relaxation and search for lower states of the perfect supercell, in the DFT code (256 atoms): 47 s on one H200.", "DD-r²SCAN relaxation and search for lower states, in the DFT code, 3 runs (256 atoms): 55 to 65 s each on one H100.", "r²SCAN relaxation and search for lower states of the perfect supercell, in the DFT code (256 atoms): 158 s on 16 vCPUs (AMD EPYC).", "r²SCAN relaxation and search for lower states, in the DFT code, 3 runs (256 atoms): 276 to 541 s each on 16 vCPUs (AMD EPYC 9755, Intel Xeon 6975P-C)."]}